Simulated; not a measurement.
{"series": "Local modes of B on a site of Be paired with another defect, in wurtzite BeO", "what_changes": "the partner, with the pair's charge", "about": "These values are gathered from the members' own records, and the series may have further members that aren't given here. A pair of members is compared in the methods that have both. The methods disagree on it if two put it in opposite orders, each by more than any stated margin, and it's otherwise too close to tell if one is within that margin. Signs are counted likewise. A percentage is null where the mean size is within the margin. Agreement between methods doesn't show that they're right.", "quantities": [{"quantity": "the harmonic wavenumber of the highest local vibrational mode of the defect's light atoms and their neighbours, in cm⁻¹", "methods_and_checks": ["Plane-wave PAW DFT in VASP, by finite displacements, in cells of 64 to 224 sites. Each method relaxes the defect itself, on one fixed lattice. A mode counts as local only outside the host's phonon bands, so a defect with none may still vibrate faster than one whose mode lies in a gap between them. Another method's value is for the mode that is highest in r²SCAN, though it may not be that method's own highest. It's r²SCAN's value times their ratio, which may be from a smaller cell or fewer k-points. A small v is a vacancy. For modes of heavier atoms, r²SCAN passed a check against 45 measured lines in semiconductors, with none in an oxide. It found no mode for one. Its harmonic values of the rest were 2.0% off on average and 9% at worst, and its changes between defects in one host were 8% off, with the right sign in 269 of the 270 that were over 3%. HSE06 was about 2% off, and PBEsol and RPBE 3 to 4% too low."], "members": [{"member": "B_Be–v_Be(+1)", "note": "In r²SCAN it lies 3% above the host's phonon bands, but so near them that the longest longitudinal optical waves, which the cell lacks, may reach it. The light atom with the largest share is B (53%), which is nearest to O at 1.42 Å and O at 1.53 Å.", "r²SCAN": 1120.0, "HSE06": 1128.0, "PBEsol": 1097.0, "RPBE": 1101.0}, {"member": "B_Be–v_Be(-1)", "note": "In r²SCAN it lies 5% above the host's phonon bands, but so near them that the longest longitudinal optical waves, which the cell lacks, may reach it. The light atom with the largest share is B (51%), which is nearest to O at 1.42 Å and O at 1.52 Å.", "r²SCAN": 1140.0, "HSE06": 1152.0, "PBEsol": 1130.0, "RPBE": 1129.0}, {"member": "B_Be–v_O(+1)", "note": "In r²SCAN no such mode was found."}, {"member": "B_Be–Li_Be(0)", "note": "In r²SCAN no such mode was found."}, {"member": "B_Be–B_Be(-1)", "note": "In r²SCAN it lies 12% above the host's phonon bands. The light atom with the largest share is B (47%), which is nearest to O at 1.52 Å and O at 1.52 Å.", "r²SCAN": 1225.0, "HSE06": 1232.0, "PBEsol": 1191.0, "RPBE": 1208.0}, {"member": "B_Be–B_Be(-2)", "note": "In r²SCAN it lies 31% above the host's phonon bands. The light atom with the largest share is B (48%), which is nearest to O at 1.39 Å and B at 1.52 Å.", "r²SCAN": 1429.0, "HSE06": 1437.0, "PBEsol": 1382.0, "RPBE": 1395.0}, {"member": "B_Be–B_Be(0)", "note": "In r²SCAN it lies 11% above the host's phonon bands. The light atom with the largest share is B (55%), which is nearest to O at 1.40 Å and O at 1.61 Å.", "r²SCAN": 1211.0, "HSE06": 1215.0, "PBEsol": 1176.0, "RPBE": 1185.0}, {"member": "B_Be–F_O(+1)", "note": "In r²SCAN no such mode was found."}, {"member": "B_Be–F_O(-1)", "note": "In r²SCAN no such mode was found."}, {"member": "B_Be–F_O(-2)", "note": "In r²SCAN it lies 2% above the host's phonon bands, but so near them that the longest longitudinal optical waves, which the cell lacks, may reach it. The light atom with the largest share is B (23%), which is nearest to O at 1.46 Å and Be at 1.89 Å.", "r²SCAN": 1110.0, "PBEsol": 1084.0, "RPBE": 1094.0}, {"member": "B_Be–F_O(0)", "note": "In r²SCAN it lies 2% above the host's phonon bands, but so near them that the longest longitudinal optical waves, which the cell lacks, may reach it. The light atom with the largest share is B (46%), which is nearest to O at 1.46 Å and O at 1.58 Å.", "r²SCAN": 1110.0, "HSE06": 1116.0, "PBEsol": 1078.0}], "agreement": {"margin": 10.0, "all methods": {"on_each_member's_sign": {"agree": 7, "disagree": 0}, "on_each_pair's_order": {"agree": 18, "disagree": 0, "too_close_to_tell": 3}}, "PBEsol against r²SCAN": {"on_each_member's_sign": {"agree": 7, "disagree": 0}, "on_each_pair's_order": {"agree": 18, "disagree": 0, "too_close_to_tell": 3}, "mean_difference": -29.6, "mean_absolute_difference_as_percent_of_the_mean_size": 2.5, "mean_absolute_difference_in_changes_between_members_as_percent_of_their_mean_size": 11.2}, "HSE06 against r²SCAN": {"on_each_member's_sign": {"agree": 6, "disagree": 0}, "on_each_pair's_order": {"agree": 14, "disagree": 0, "too_close_to_tell": 1}, "mean_difference": 7.5, "mean_absolute_difference_as_percent_of_the_mean_size": 0.6, "mean_absolute_difference_in_changes_between_members_as_percent_of_their_mean_size": 2.4}, "RPBE against r²SCAN": {"on_each_member's_sign": {"agree": 6, "disagree": 0}, "on_each_pair's_order": {"agree": 14, "disagree": 0, "too_close_to_tell": 1}, "mean_difference": -20.5, "mean_absolute_difference_as_percent_of_the_mean_size": 1.7, "mean_absolute_difference_in_changes_between_members_as_percent_of_their_mean_size": 7.4}}}]}